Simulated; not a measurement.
{"material": "P6₃/mmc InSe(0001) on I4/mmm Ca₄Bi₂O(001)", "family": "junctions of semiconductors and insulators", "design": {"substrate": "Ca4Bi2O", "film": "InSe", "fit": 1}, "method": "One abrupt interface between two stoichiometric slabs in vacuum, at 0 K, with the film strained to the substrate. Indices are on the axes of each space group's standard setting. Each crystal was relaxed beforehand in r²SCAN+rVV10 in VASP. The learned potential PET-MAD ranked its faces and endings, and with D3 chose the arrangement, and but for magnetic metals and some other magnets set the film's thinning and inner displacements and each slab's far face, which DFT holds as they are. r²SCAN+rVV10 in our DFT code (PAW, 480 eV, dipole correction) relaxed up to 6 Å on each side of the interface, and the same atoms of each slab alone, for up to three pairs of endings. The values are those of the pair with the highest work of separation less the cost of its two cuts, which is the potential's less what the bare slabs gain in DFT. Band edges are those of the unstrained bulk crystals in HSE06, plus any spin–orbit shift from r²SCAN in VASP, lined up by the atoms' potentials in each slab's middle, and followed to the interface along any field there.", "check_against_measurements": {"summary": "The valence offsets were compared with published measurements on 103 pairs, whatever face was measured, and the conduction offsets on 40, many of them derived from measured gaps. They were 0.91 and 0.93 eV off (root mean square). Half of the valence offsets were within 0.38 eV, but 19 missed by over 1 eV, and the worst by 3.9 eV. Sorted afterwards, those with a face that is said to be made neutral by a partly filled plane, or with a warning of a field, did no better than predicting no change, and those with a gap of over 6 eV were about 1.2 eV off. The work and the dipole are unchecked. About a fifth of the library was added after this comparison: most of its magnets, ordered alloys and semimetals, every crystal of over 24 atoms, and those with Pr, Nd or a noble gas.", "properties": {"valence offset": {"bar": "missed, with a mean error in a change of 0.92 eV, against a bar of 0.35 and 1.76 for predicting no change", "least_change_taken_as_resolved": "0.95 eV"}, "conduction offset": {"bar": "missed, with a mean error in a change of 0.70 eV, against a bar of 0.35 and 1.42 for predicting no change", "least_change_taken_as_resolved": "0.95 eV"}}}, "known_limit": "Our DFT code often warns that a k-mesh, which is shifted off Γ, lacks the crystal's symmetry. For 107 bulk crystals with that warning, the HSE06 gaps were within 0.1 eV of VASP's. Its effect on the slabs is untested.", "warnings": ["Nothing tests how far the two crystals would react in time, or whether this interface could be grown. Other faces, endings or oxygen contents can give very different values."], "caution": "Some of these results are doubtful; see the notes after them.", "substrate": {"formula": "Ca4Bi2O", "space_group": "I4/mmm", "lattice_lengths_A": [4.722, 4.722, 16.466], "face": "(001)", "cells_in_the_ending": 1, "outer_planes_before_relaxing": "Ca, Bi at 0.4 Å, Ca₂O at 2.7 Å", "on_the_relaxed_bare_face": "each element's outermost atom lies at a depth of 0.0 Å for Ca, 0.2 Å for Bi and 2.5 Å for O", "hse06_gap_eV": 0.92, "r2scan_rvv10_gap_without_spin_orbit_coupling_eV": 1.15, "spin_orbit_coupling_included": true, "bare_ionisation_energy_eV": 3.52, "bare_electron_affinity_eV": 2.6}, "film": {"formula": "InSe", "space_group": "P6_3/mmc", "lattice_lengths_A": [4.026, 4.026, 16.911], "face": "(0001)", "cells_in_the_ending": 1, "outer_planes_before_relaxing": "Se, In at 1.3 Å", "on_the_relaxed_bare_face": "each element's outermost atom lies at a depth of 0.0 Å for Se and 1.3 Å for In", "note": "The lattice lengths are the unstrained crystal's, and the bare levels the strained film's.", "hse06_gap_eV": 1.12, "r2scan_rvv10_gap_without_spin_orbit_coupling_eV": 0.81, "spin_orbit_coupling_included": true, "bare_ionisation_energy_eV": 5.65, "bare_electron_affinity_eV": 4.53}, "fit": "5 cells of InSe(0001) on 3 of Ca₄Bi₂O(001), with [1-100] along [1-10], in 66.9 Å² and 123 atoms; the film is strained by −0.5% and −4.2% in the plane and +1.6% along its normal", "values": {"valence_offset_eV": -1.76, "conduction_offset_eV": -1.56, "work_of_separation_J_per_m2": 0.35, "shortest_distance_across_A": 3.34, "interface_dipole_eV": 0.37, "alignment": "a broken gap (type III), with the lower conduction edge in InSe and the higher valence edge in Ca₄Bi₂O"}, "standard_errors": {"valence_offset_eV": 0.2, "conduction_offset_eV": 0.2, "interface_dipole_eV": 0.2}, "definitions": {"valence_offset_eV": "The film's valence edge less the substrate's.", "conduction_offset_eV": "The film's conduction edge less the substrate's.", "work_of_separation_J_per_m2": "The energy to part the interface into two relaxed slabs, with the film still strained.", "shortest_distance_across_A": "The shortest distance between an atom of the substrate and one of the film.", "interface_dipole_eV": "How far joining raises the film's levels against the substrate's, from where a common vacuum level puts them.", "standard_errors": "Rough allowances for tied endings, a field in a slab, charge in r²SCAN's bands or a semimetal's gap on the k-mesh. They aren't statistical, and leave out the method's own error."}, "search": ["the learned potential PET-MAD, with D3's dispersion, relaxed 32 placings, and has a work of separation of 0.51 J/m² for this one", "Ca₄Bi₂O ends, before relaxing and in one cell of its face, in Ca, Bi at 0.4 Å, Ca₂O at 2.7 Å", "InSe ends, before relaxing and in one cell of its face, in Se, In at 1.3 Å"], "other_endings": [], "bonding": "shortest distance across 3.34 Å (Se–Ca, the film's atom first); contacts within 1.17 times their covalent radii and 0.7 Å of both atoms' shortest: Se–Ca 1.5 per nm² at 3.34 Å", "structure": {"cell_A": [[4.722, 4.722, 0.0], [-9.444, 4.722, 0.0], [0.0, 0.0, 60.48]], "symbols": "Ca Bi Ca Ca O Bi Ca Ca Bi Ca Ca O Bi Ca Ca Bi Ca Ca O Bi Ca Ca Bi Ca Ca O Bi Ca Ca Bi Ca Ca O Bi Ca Ca Bi Ca Ca O Bi Ca Ca Bi Ca Ca O Bi Ca Ca Bi Ca Ca O Bi Ca Ca Bi Ca Ca O Bi Ca Se In In Se Se In In Se Se In In Se Se In In Se Se In In Se Se In In Se Se In In Se Se In In Se Se In In Se Se In In Se Se In In Se Se In In Se Se In In Se Se In In Se Se In In Se", "substrate_atoms": 63, "positions_from_the_learned_potential_A": [[-4.72, 4.72, 6.6], [-2.37, 7.08, 6.74], [-2.36, 4.72, 9.12], [-4.72, 7.08, 9.12], [-4.72, 4.72, 9.06], [-2.36, 7.08, 11.44], [-4.72, 4.72, 11.81], [-2.36, 7.08, 14.67], [-4.72, 4.72, 15.04], [-4.72, 7.08, 17.36], [-2.36, 4.72, 17.36], [-2.36, 7.08, 17.36], [-4.72, 4.72, 19.67], [-2.36, 7.08, 20.05], [-4.72, 4.72, 22.9], [-2.36, 7.08, 23.28], [-2.32, 4.72, 25.6], [-4.72, 7.12, 25.6], [-4.72, 4.73, 25.68], [-2.34, 7.1, 27.89], [-4.7, 4.74, 28.2], [4.72, 4.72, 6.6], [2.36, 2.36, 6.74], [-7.09, 4.72, 9.12], [-0.0, 2.36, 9.12], [-4.72, 9.44, 9.06], [2.36, 2.36, 11.44], [0.0, 0.0, 11.81], [2.36, 2.36, 14.67], [0.0, 0.0, 15.04], [-0.0, 2.36, 17.36], [-7.08, 4.72, 17.36], [2.36, 2.36, 17.36], [0.0, 0.0, 19.67], [2.36, 2.36, 20.05], [0.0, 0.0, 22.9], [2.36, 2.36, 23.28], [-7.11, 4.73, 25.6], [-0.0, 2.36, 25.59], [4.72, 4.72, 25.33], [2.33, 2.37, 27.91], [-4.72, 9.43, 28.67], [-0.0, 4.72, 6.6], [-2.37, 2.36, 6.74], [2.36, 4.72, 9.12], [-0.0, 7.08, 9.12], [-0.0, 4.72, 9.06], [-2.36, 2.36, 11.44], [-0.0, 4.72, 11.81], [-2.36, 2.36, 14.67], [-0.0, 4.72, 15.04], [-0.0, 7.08, 17.36], [2.36, 4.72, 17.36], [-2.36, 2.36, 17.36], [-0.0, 4.72, 19.67], [-2.36, 2.36, 20.05], [-0.0, 4.72, 22.9], [-2.36, 2.36, 23.28], [2.36, 4.72, 25.59], [0.01, 7.06, 25.59], [0.0, 4.71, 25.33], [-2.35, 2.33, 27.91], [-0.0, 4.72, 28.68], [-3.7, 5.86, 53.88], [-5.88, 6.52, 52.56], [-5.89, 6.52, 49.78], [-3.71, 5.87, 48.46], [-5.88, 6.53, 45.3], [-3.7, 5.88, 43.98], [-3.7, 5.87, 41.19], [-5.88, 6.53, 39.87], [-3.71, 5.86, 36.71], [-5.89, 6.51, 35.4], [-5.91, 6.49, 32.58], [-3.77, 5.77, 31.2], [2.91, 3.97, 53.88], [0.73, 4.63, 52.56], [0.72, 4.63, 49.78], [2.9, 3.98, 48.46], [0.73, 4.64, 45.3], [2.91, 3.99, 43.98], [2.91, 3.98, 41.19], [0.73, 4.64, 39.87], [2.9, 3.97, 36.71], [0.73, 4.63, 35.44], [0.76, 4.65, 32.67], [2.95, 4.02, 31.27], [-7.48, 4.92, 53.88], [-0.22, 0.85, 52.56], [-0.22, 0.86, 49.78], [-7.48, 4.92, 48.46], [-0.21, 0.86, 45.3], [-7.48, 4.93, 43.98], [-7.48, 4.93, 41.19], [-0.21, 0.86, 39.87], [-7.49, 4.92, 36.71], [-0.22, 0.86, 35.43], [-0.17, 0.85, 32.67], [-7.51, 4.87, 31.22], [0.08, 6.81, 53.88], [-2.1, 7.46, 52.56], [-2.11, 7.47, 49.78], [0.07, 6.81, 48.46], [-2.1, 7.47, 45.3], [0.08, 6.82, 43.98], [0.08, 6.81, 41.19], [-2.1, 7.47, 39.87], [0.07, 6.8, 36.71], [-2.11, 7.45, 35.38], [-2.14, 7.39, 32.55], [0.06, 6.75, 31.21], [-0.87, 3.03, 53.88], [-3.05, 3.68, 52.56], [-3.05, 3.69, 49.78], [-0.87, 3.03, 48.46], [-3.04, 3.7, 45.3], [-0.87, 3.04, 43.98], [-0.87, 3.04, 41.19], [-3.04, 3.69, 39.87], [-0.87, 3.03, 36.71], [-3.06, 3.68, 35.4], [-3.05, 3.63, 32.59], [-0.79, 3.05, 31.28]], "relaxed_positions_A": [[-4.72, 4.72, 6.6], [-2.37, 7.08, 6.74], [-2.36, 4.72, 9.12], [-4.72, 7.08, 9.12], [-4.72, 4.72, 9.06], [-2.36, 7.08, 11.44], [-4.72, 4.72, 11.81], [-2.36, 7.08, 14.67], [-4.72, 4.72, 15.04], [-4.72, 7.08, 17.36], [-2.36, 4.72, 17.36], [-2.36, 7.08, 17.36], [-4.72, 4.72, 19.67], [-2.36, 7.08, 20.05], [-4.72, 4.72, 22.9], [-2.36, 7.08, 23.28], [-2.36, 4.72, 25.61], [-4.72, 7.09, 25.61], [-4.72, 4.73, 25.68], [-2.35, 7.09, 27.93], [-4.71, 4.73, 28.2], [4.72, 4.72, 6.6], [2.36, 2.36, 6.74], [-7.09, 4.72, 9.12], [-0.0, 2.36, 9.12], [-4.72, 9.44, 9.06], [2.36, 2.36, 11.44], [0.0, 0.0, 11.81], [2.36, 2.36, 14.67], [0.0, 0.0, 15.04], [0.0, 2.36, 17.36], [-7.08, 4.72, 17.36], [2.36, 2.36, 17.36], [0.0, 0.0, 19.67], [2.36, 2.36, 20.05], [0.0, 0.0, 22.9], [2.36, 2.36, 23.28], [-7.09, 4.72, 25.61], [-0.01, 2.36, 25.61], [4.72, 4.72, 25.66], [2.35, 2.35, 27.94], [-4.72, 9.43, 28.24], [-0.0, 4.72, 6.6], [-2.37, 2.36, 6.74], [2.36, 4.72, 9.12], [-0.0, 7.08, 9.12], [-0.0, 4.72, 9.06], [-2.36, 2.36, 11.44], [0.0, 4.72, 11.81], [-2.36, 2.36, 14.67], [0.0, 4.72, 15.04], [0.0, 7.08, 17.36], [2.36, 4.72, 17.36], [-2.36, 2.36, 17.36], [0.0, 4.72, 19.67], [-2.36, 2.36, 20.05], [0.0, 4.72, 22.9], [-2.36, 2.36, 23.28], [2.35, 4.72, 25.61], [-0.0, 7.08, 25.61], [-0.01, 4.72, 25.64], [-2.38, 2.34, 27.94], [-0.02, 4.72, 28.27], [-3.68, 5.86, 53.84], [-5.86, 6.52, 52.52], [-5.87, 6.52, 49.74], [-3.69, 5.87, 48.42], [-5.86, 6.53, 45.26], [-3.68, 5.88, 43.94], [-3.68, 5.87, 41.15], [-5.86, 6.53, 39.83], [-3.69, 5.86, 36.67], [-5.87, 6.52, 35.34], [-5.91, 6.51, 32.54], [-3.75, 5.8, 31.21], [2.93, 3.98, 53.84], [0.75, 4.63, 52.52], [0.74, 4.64, 49.74], [2.92, 3.98, 48.42], [0.75, 4.64, 45.26], [2.93, 3.99, 43.94], [2.93, 3.98, 41.15], [0.75, 4.64, 39.83], [2.92, 3.97, 36.67], [0.75, 4.64, 35.37], [0.77, 4.65, 32.61], [2.95, 4.01, 31.23], [-7.46, 4.92, 53.84], [-0.2, 0.85, 52.52], [-0.2, 0.86, 49.74], [-7.46, 4.93, 48.42], [-0.19, 0.87, 45.26], [-7.46, 4.93, 43.94], [-7.46, 4.93, 41.15], [-0.19, 0.86, 39.83], [-7.46, 4.92, 36.67], [-0.19, 0.86, 35.37], [-0.19, 0.87, 32.6], [-7.5, 4.89, 31.19], [0.1, 6.81, 53.84], [-2.08, 7.46, 52.52], [-2.09, 7.47, 49.74], [0.09, 6.81, 48.42], [-2.08, 7.48, 45.26], [0.1, 6.82, 43.94], [0.1, 6.82, 41.15], [-2.08, 7.47, 39.83], [0.09, 6.81, 36.67], [-2.09, 7.45, 35.33], [-2.12, 7.43, 32.52], [0.07, 6.78, 31.18], [-0.85, 3.03, 53.84], [-3.03, 3.69, 52.52], [-3.03, 3.69, 49.74], [-0.85, 3.04, 48.42], [-3.02, 3.7, 45.26], [-0.85, 3.04, 43.94], [-0.85, 3.04, 41.15], [-3.02, 3.7, 39.83], [-0.85, 3.03, 36.67], [-3.03, 3.68, 35.35], [-3.04, 3.64, 32.55], [-0.82, 3.06, 31.24]], "largest_force_eV_per_A": 0.04}, "notes_on_the_results": {"warnings": ["In r²SCAN's narrower gaps the two crystals' bands overlap, so charge that passes between them may make the offsets too small."]}, "run_times": ["structure search with the learned potential PET-MAD and D3 (123 atoms): 191 s on 16 vCPUs (AMD EPYC).", "r²SCAN+rVV10 potentials and edges of a bulk crystal in our DFT code, 2 runs (7 to 8 atoms): 8 to 9 s each on 16 vCPUs (Intel Xeon).", "HSE06 band edges of a bulk crystal in our DFT code, 2 runs (7 to 8 atoms): 7 to 14 s each on 16 vCPUs (AMD EPYC, Intel Xeon).", "r²SCAN+rVV10 relaxation of a slab in our DFT code, 3 runs (60 to 123 atoms): 74 to 623 s each on 16 vCPUs (AMD EPYC, Intel Xeon).", "r²SCAN+rVV10 single point of a slab in our DFT code, 3 runs (60 to 123 atoms): 32 to 208 s each on 16 vCPUs (AMD EPYC, Intel Xeon)."]}